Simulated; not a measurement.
{"reaction": "Ga(CH3)F2 + HF → GaF3 + CH4", "what": "Protolysis in the gas: the F of HF takes the place of CH3 on Ga, and that leaves with its H.", "about": "One reaction of two uncharged molecules in the gas. The first is a precursor for atomic layer or chemical vapour deposition, a fragment of one or the product of its earlier exchanges, and the other a co-reactant, etchant, by-product or radical that it may meet. Such reactions run where doses overlap, and are only analogues of those on a surface. The reaction was listed by rule, so the same pair may react faster in another way, and its molecules may never have been made. Each is taken as a monomer, though some, such as BH3 and many of Al's, dimerise. Formulas show which atoms are joined, and no multiple bonds.", "method": {"program": "PySCF 2.15.1, in Gaussian basis sets with density fitting. Elements beyond Kr have scalar-relativistic core potentials, and lighter ones no relativity.", "search": "The learned potential OrbMol-v2 searched each molecule's shapes, conformers and spins. It sought the path from random guesses with the bonds half made, and by drawing the free molecules together, and followed each saddle down on both sides. Isomers of one complex are taken to interconvert freely.", "structures": "The lowest few forms of each molecule and the lowest path's saddles were relaxed in ωB97X-D3(BJ), in def2-TZVP with def2-SVP on C and H. So were that path's intermediates, and the reactants' complex and the deepest one where the potential binds them by over 34 kJ/mol, in one whole spin. That functional also gave the harmonic vibrations (by finite differences), the dipoles, the Mayer bond orders and the Hirshfeld charges, whose free atoms are spherical, spin-restricted Hartree–Fock ones.", "energies": "Single points on those structures in def2-TZVPD, with no counterpoise correction. ωB97M-V is the main method, and each molecule has the spin that is lowest in it. Open shells are unrestricted, and so is a singlet saddle, pair's complex or molecule with a partly filled d shell, where ωB97X-D3(BJ) finds that lower. Those states were tested for stability only in that functional, from which the others start. The d⁰ molecules of Cr, Ru and Os were tested too, unless a doubt says otherwise, but are taken as open shells only where all four functionals prefer that by 8 kJ/mol or more, since exact exchange favours it. Other singlet molecules are restricted and untested. r²SCAN has no exact exchange, and usually puts barriers too low. Spin–orbit coupling is left out, but for the levels of free O, OH and halogen atoms, which are from separate first-order PBE0 runs in our DFT code.", "CCSD(T)": "On restricted Hartree–Fock orbitals with a frozen core, in def2-TZVPP, plus MP2's change on going to def2-QZVPP. It isn't extrapolated to a complete basis. Transition metals' outer s and p shells, and the d shells of Ga to Br and In to I, are correlated in these valence bases with no counterpoise correction, which overbinds their saddles and complexes (by up to 26 kJ/mol, or 39%, in a few tests in MP2).", "thermal_terms": "Ideal gases at 1 bar, of rigid rotors with unscaled harmonic vibrations, each in one conformer. The entropy of modes under about 100 cm⁻¹ is damped by Grimme's formula. All the methods share these terms.", "rates": "Transition-state theory from the free reactants over each saddle, with Eckart's tunnelling. That is in series with their meeting, as hard spheres 5 Å across, and with the products' parting, by detailed balance with such a meeting (or for a single product, with its falling apart at kT/h). They're forward rates, in the limit of high pressure, with any complex in a steady state. An error of 10 kJ/mol changes one eightfold at 300 °C. The shared entropies' error can be tenfold too, and isn't in the spread."}, "known_errors": ["Against measurements on small molecules, ωB97M-V missed three of our five marks. Its reaction enthalpies are off by 7 kJ/mol on average (8%) in 27 cases with no transition metal, which passed, and by 20 (24%) in 14 with one, which missed. Its 16 rates of abstraction are off threefold on average, which passed. Its 12 other rates are off twentyfold, and their changes between like cases by 106%, which missed. The worst are its only two of transition metals: Ti(NMe2)4 with NH3 is ten million times too slow, for no known reason, and Fe(CO)4 with H2, which changes spin, 20,000 times too fast. Its 20 activation energies are off by 7 kJ/mol (42%), which missed. In that order CCSD(T), which lacks that Ti case, is off by 6%, 16%, elevenfold, eightfold and 21%. Four more cases have no calculated rate. Nearly all the rates are of silanes and germanes, and none is of Mo, W, Ru, Rh or Ir, nor of an exchange between centres, a silylation, an addition to an oxo or a transfer of O.", "In 47 random cases with a rate, most of them small, a separate search from other random starts gave one over ten times higher in 1 (2%), by 300,000 times, and over ten times lower in 2.", "DFT refines only the potential's lowest saddle for a stage, unless that fails. "], "molecules": {"Ga(CH3)F2": {"spin": "singlet", "reacting_bonds": ["Ga–C 1.93 Å, order 1.11"], "charges_e": ["Ga +0.69"], "dipole_D": 3.56, "symmetry_number": 2}, "HF": {"spin": "singlet", "reacting_bonds": ["H–F 0.93 Å, order 0.97"], "dipole_D": 1.9, "symmetry_number": 1}, "GaF3": {"spin": "singlet", "reacting_bonds": ["Ga–F 1.73 Å, order 1.06"], "charges_e": ["Ga +0.83"], "dipole_D": 0.02, "symmetry_number": 6}, "CH4": {"spin": "singlet", "reacting_bonds": ["H–C 1.10 Å, order 1.00"], "dipole_D": 0.0, "symmetry_number": 12}}, "reaction_enthalpy_at_298_K_kJ_mol": {"ωB97M-V": -53.6, "PW6B95-D3(BJ)": -56.2, "PBE0-D3(BJ)": -49.9, "r²SCAN-D4": -61.1, "CCSD(T)": -53.1, "range": "11.2 kJ/mol, 20% of their mean size", "signs": "agree"}, "of_which_zero_point_kJ_mol": 4.1, "reaction_entropy_at_298_K_J_mol_K": -20.0, "ωB97M-V_reaction_free_energy_at_1_bar_kJ_mol": {"100 °C": -46.5, "200 °C": -44.7, "300 °C": -42.7, "400 °C": -40.7}, "paths": [{"whole_spin": "singlet", "tries": 192, "path": "The lowest found. A lower one may exist.", "stages": [{"saddle_between": "the reactants' complex and the products' complex, by descents in DFT", "imaginary_mode_cm-1": "1158i", "enthalpy_over_the_free_reactants_at_298_K_kJ_mol": {"ωB97M-V": 47.3, "PW6B95-D3(BJ)": 49.5, "PBE0-D3(BJ)": 40.9, "r²SCAN-D4": 26.0, "CCSD(T)": 53.4, "range": "27.4 kJ/mol, 63% of their mean size", "signs": "agree"}, "of_which_zero_point_kJ_mol": -1.8, "entropy_at_298_K_J_mol_K": -146.2, "parting": ["Ga–C 2.09 Å, order 0.70", "H–F 1.19 Å, order 0.40"], "forming": ["Ga–F 1.95 Å, order 0.53", "H–C 1.42 Å, order 0.42"], "other_bonds_between_the_two": ["Ga–H 1.84 Å, order 0.12"], "charge_on_the_first_reactants_atoms_e": 0.07, "structure_Å": "Ga 0.00 0.00 0.00; C 0.88 -0.31 1.87; H 0.88 -1.41 1.90; H 0.10 0.11 2.52; H 1.84 -0.01 2.32; F -1.33 1.12 -0.01; F -0.10 -1.41 -1.02; F 1.71 0.92 -0.21; H 1.57 0.43 0.86"}], "lowest_complexes_found": [{"what": "the reactants' complex", "enthalpy_over_the_free_reactants_at_298_K_kJ_mol": {"ωB97M-V": -47.2, "PW6B95-D3(BJ)": -44.0, "PBE0-D3(BJ)": -44.8, "r²SCAN-D4": -53.5, "range": "9.5 kJ/mol, 20% of their mean size", "signs": "agree"}, "entropy_at_298_K_J_mol_K": -122.7, "parting": ["Ga–C 1.93 Å, order 1.11", "H–F 0.97 Å, order 0.84"], "forming": ["Ga–F 2.21 Å, order 0.27", "H–C 3.60 Å, order 0.00"], "charge_on_the_first_reactants_atoms_e": -0.07}]}], "rates": {"°C": [100, 200, 300, 400], "log10_rate_constant_cm3_per_molecule_and_s": {"ωB97M-V": [-20.2, -18.8, -17.8, -17.0], "PW6B95-D3(BJ)": [-20.5, -19.0, -18.0, -17.2], "PBE0-D3(BJ)": [-19.3, -18.1, -17.2, -16.5], "r²SCAN-D4": [-17.3, -16.4, -15.8, -15.4], "CCSD(T)": [-21.1, -19.5, -18.3, -17.5], "range": [3.8, 3.1, 2.5, 2.1]}, "ωB97M-V_log10_chance_per_collision": [-11.0, -9.6, -8.6, -7.9], "ωB97M-V_limited_at_300_°C_by": "a saddle", "ωB97M-V_tunnelling_factor_at_the_highest_saddle": [2.6, 1.8, 1.5, 1.3]}, "run_times": ["search over shapes, conformers and spins, with the learned potential OrbMol-v2, 4 runs (2 to 7 atoms): 9 to 18 s each on 4 vCPUs (AMD EPYC, Intel Xeon).", "ωB97X-D3(BJ) relaxations and vibrations, and single points in four functionals, in PySCF, 4 runs (2 to 7 atoms): 10 to 161 s each on 4 vCPUs (AMD EPYC, Intel Xeon).", "search for a reaction's path, with the learned potential OrbMol-v2, 2 runs (9 atoms): 145 to 278 s each on 16 vCPUs (AMD EPYC).", "ωB97X-D3(BJ) saddle search and vibrations, and single points in four functionals, in PySCF (9 atoms): 714 s on 8 vCPUs (AMD EPYC).", "ωB97X-D3(BJ) relaxation of a complex, its vibrations, and single points in four functionals, in PySCF (9 atoms): 138 s on 8 vCPUs (AMD EPYC).", "CCSD(T) in a triple-zeta basis, and MP2 in that and a quadruple-zeta one, in PySCF, 2 runs (7 to 9 atoms): 100 to 521 s each on 8 vCPUs (AMD EPYC).", "CCSD(T) in a triple-zeta basis, and MP2 in that and a quadruple-zeta one, in PySCF, 3 runs (2 to 5 atoms): 4 to 91 s each on 4 vCPUs (AMD EPYC, Intel Xeon)."]}